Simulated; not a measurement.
{"subject": "Segregation of H to the Σ9 (114)[1-10] symmetric tilt boundary of Ir (fcc)", "series": ["Guests at the Σ9 (114)[1-10] symmetric tilt boundary of Ir (fcc), in which the guest changes", "H at the grain boundaries of Ir (fcc), in which the boundary changes", "H at the Σ9 (114)[1-10] symmetric tilt boundary of fcc metals, in which the host changes"], "method": "Plane-wave PAW r²SCAN, at a cutoff of 570 eV, with no spin–orbit coupling, zero-point energy or entropy. The periodic cell has 200 sites and one guest for every 1.25 nm² of the boundary, 10.9 Å from its images. Its size is fixed, and its second boundary, whose atoms are held, is 11.6 Å away. The learned potential PET-MAD proposed forms at the boundary from 80 starts. r²SCAN relaxed 8 of those forms, mostly the likeliest to be lowest. The perfect crystal, in a cell of 108 sites, was searched likewise. The starts had the guest both on sites and in holes, and an atom that it replaces goes to the perfect crystal. A guest beside a vacancy wasn't tried, and a large one may lie lower there. Relaxations ran to 0.015 eV/Å, looser than the program's default, on 4 k-points with a Gaussian smearing of 0.25 eV. Each energy is a single point on 21 k-points, at a smearing of 0.15 eV, with a search for lower electronic states, extrapolated to no smearing. In those the program solves a few k-points and interpolates to the rest, which isn't its default, and the search's trials take a coarser mesh. The other cells' meshes are about as dense. The other methods are such single points on r²SCAN's lowest structures, scaled to their own volume of Ir: PBEsol (480 eV, lengths × 0.9959) and RPBE (480 eV, lengths × 1.011). Neighbours are an element's atoms up to 1.25 times as far as its nearest. A segregation energy is a form's energy less that of the guest's lowest form in the perfect crystal, so a negative one means that the boundary binds it. Whether the guest would dissolve or precipitate isn't tested.", "known_errors": "In our tests on 14 cases in metals, twice the area moved the lowest segregation energy by 0.04 eV on average (6% of the mean size, and at most 0.20 eV), and the change in the work of separation by 0.05 eV on average (5% of the mean size, and at most 0.39 eV). Harder searches on other potentials found a form over 0.05 eV lower, in the bulk or at the boundary, in none of 40 random cases, and on the faces in 1 of 40.", "lab_check": "This sort missed its lab check, of segregation energies in metals. Differences between guests' enthalpies in one metal were off by 0.43 eV, or 139% of their measured size. The median of three of our higher-energy boundaries stood for a polycrystal. Ours is the lowest site's energy at 0 K, while a measurement is made hot, and averages over many sites.", "clean_boundary": {"method": "r²SCAN", "crystal": "fcc", "sigma": 9, "disorientation_deg": 38.94, "energy_J_m2": 1.63, "excess_volume_A": 0.31, "work_of_separation_J_m2": 4.76, "roomiest_hole_radius_A": 2.07, "roomiest_hole_radius_in_the_bulk_A": 1.92, "repeat_in_coincidence_cells": 1, "found_by": "A search of 18,417 trials on interatomic potentials, ranked by the learned PET-MAD, varied the grains' slide, the boundary's number of atoms and its repeat, at the crystal's composition. r²SCAN relaxed the lowest candidates, and this is the lowest of those that ended soundly, or the simplest that ties with it. Another form lies within 3% of its energy."}, "in_the_perfect_crystal": [{"form": "interstitial", "r²SCAN": {"nearest_site_of_the_clean_cell_A": 1.92, "guest_to_neighbours_A": {"Ir": [1.96, 1.96, 1.97, 1.97, 1.97, 1.97]}, "guest_Voronoi_volume_A3": 7.6, "largest_move_of_the_host_A": 0.05, "guest_Bader_charge_e": -0.02}}, {"form": "interstitial", "r²SCAN": {"nearest_site_of_the_clean_cell_A": 1.66, "guest_to_neighbours_A": {"Ir": [1.77, 1.77, 1.77, 1.77]}, "guest_Voronoi_volume_A3": 8.7, "largest_move_of_the_host_A": 0.1, "guest_Bader_charge_e": -0.19, "above_the_lowest_eV": 0.16}}], "at_the_boundary": [{"form": "interstitial, 0.8 Å from the plane", "such_places_per_nm2": 3.19, "r²SCAN": {"nearest_site_of_the_clean_cell_A": 1.69, "guest_to_neighbours_A": {"Ir": [1.74, 1.96, 2.0]}, "guest_Voronoi_volume_A3": 10.5, "largest_move_of_the_host_A": 0.1, "guest_Bader_charge_e": -0.07, "segregation_energy_eV": -0.8}}, {"form": "interstitial, 0.2 Å from the plane", "such_places_per_nm2": 6.38, "r²SCAN": {"nearest_site_of_the_clean_cell_A": 1.69, "guest_to_neighbours_A": {"Ir": [1.77, 1.86, 1.87]}, "guest_Voronoi_volume_A3": 9.8, "largest_move_of_the_host_A": 0.08, "guest_Bader_charge_e": -0.06, "segregation_energy_eV": -0.7}}, {"form": "interstitial, 0.2 Å from the plane", "such_places_per_nm2": 3.19, "r²SCAN": {"nearest_site_of_the_clean_cell_A": 1.79, "guest_to_neighbours_A": {"Ir": [1.85, 1.91, 1.96, 1.98, 2.29]}, "guest_Voronoi_volume_A3": 9.9, "largest_move_of_the_host_A": 0.09, "guest_Bader_charge_e": -0.09, "segregation_energy_eV": -0.69}}, {"form": "interstitial, 0.6 Å from the plane", "such_places_per_nm2": 3.19, "r²SCAN": {"nearest_site_of_the_clean_cell_A": 1.68, "guest_to_neighbours_A": {"Ir": [1.78, 1.88, 1.88]}, "guest_Voronoi_volume_A3": 9.7, "largest_move_of_the_host_A": 0.11, "guest_Bader_charge_e": -0.09, "segregation_energy_eV": -0.69}}, {"form": "interstitial, 0.4 Å from the plane", "such_places_per_nm2": 6.38, "r²SCAN": {"nearest_site_of_the_clean_cell_A": 1.68, "guest_to_neighbours_A": {"Ir": [1.76, 1.84, 1.9]}, "guest_Voronoi_volume_A3": 9.8, "largest_move_of_the_host_A": 0.08, "guest_Bader_charge_e": -0.05, "segregation_energy_eV": -0.68}}, {"form": "interstitial, 1.3 Å from the plane", "such_places_per_nm2": 3.19, "r²SCAN": {"nearest_site_of_the_clean_cell_A": 1.74, "guest_to_neighbours_A": {"Ir": [1.75, 1.75]}, "guest_Voronoi_volume_A3": 9.8, "largest_move_of_the_host_A": 0.07, "guest_Bader_charge_e": -0.01, "segregation_energy_eV": -0.67}}], "lowest_form": {"segregation_energy_eV": {"r²SCAN": -0.8, "PBEsol": -0.76, "RPBE": -0.71}, "agreement": "The methods agree on the sign. In r²SCAN, PBEsol and RPBE the boundary binds the guest. They span 0.09 eV, or 11% of the largest."}, "cohesion": {"method": "The cell is parted at the weakest cut that was found for the clean boundary (others may be as weak) by 13 Å of vacuum, with a dipole correction, and relaxed. The change in the work of separation is the guest's energy on the faces less that in its lowest form at the boundary (Rice and Wang's measure), so a positive one strengthens it and a negative one embrittles it. This is ideal brittle parting, with no plasticity, and it matters only as far as the guest gathers there. r²SCAN relaxed 6 of the potential's forms on the faces.", "lab_check": "This sort passed its lab check, of the sign of a guest's effect on cohesion in metals. Most of those measurements are loose, and the size of the change is unchecked.", "doubts": ["Some of these results are doubtful; see the notes after them."], "with_the_guest_in_its_lowest_form_on_or_just_under_either_face": {"form": "added, 1.2 Å beyond the outermost plane of a face", "r²SCAN": {"guest_to_neighbours_A": {"Ir": [1.79, 1.79]}, "largest_move_of_the_host_A": 0.04, "guest_Bader_charge_e": -0.17, "change_in_work_function_eV": 0.06, "segregation_energy_eV": -1.76}, "change_in_work_of_separation_eV_per_guest": {"r²SCAN": -0.96, "PBEsol": -0.88, "RPBE": -0.91}, "at_this_coverage": {"r²SCAN": {"J_m2": -0.12, "percent_of_the_clean_work": -2.6}}, "agreement": "The methods agree on the sign. In r²SCAN, PBEsol and RPBE it lowers the work of separation of the boundary. They span 0.08 eV, or 8% of the largest."}, "with_the_guest_left_where_that_cut_finds_it": "the same form", "notes_on_the_results": {"doubts": ["The parted cell's thin grains or its second boundary changed as it relaxed. "]}}, "structure": {"about": "The lowest form at the boundary, relaxed in r²SCAN, in Å, from the guest outwards. The boundary is normal to z.", "cell": [[10.875, 0.0, 0.0], [5.438, 11.535, 0.0], [0.0, 0.0, 23.283]], "atoms": "H 0.00 0.00 0.00; Ir 0.01 -0.90 -1.50; Ir 0.01 -1.18 1.56; Ir 0.01 1.80 -0.88; Ir -1.37 1.22 1.29; Ir 1.39 1.22 1.29; Ir -1.36 -2.80 -0.12; Ir 1.38 -2.80 -0.12; Ir -2.71 -0.86 -1.46; Ir 2.73 -0.86 -1.46; Ir -2.71 -1.17 1.52; Ir 2.73 -1.17 1.52; Ir -2.71 1.79 -0.88; Ir 2.73 1.79 -0.88; Ir -1.36 1.01 -3.00; Ir 1.37 1.01 -3.00; Ir 0.01 0.89 3.47; Ir -1.35 3.90 0.29; Ir 1.37 3.90 0.29; Ir 0.01 3.37 2.46; Ir 0.01 -3.44 -2.38; Ir -1.35 -1.51 -3.77; Ir 1.37 -1.51 -3.77; Ir -4.07 1.14 1.26; Ir 4.09 1.14 1.26; Ir 0.01 -1.66 4.14; Ir -1.35 3.63 -2.26; Ir -1.35 -3.44 2.55; Ir 1.37 3.63 -2.26; Ir 1.37 -3.44 2.55; Ir -2.71 0.89 3.47; Ir 2.73 0.89 3.47; Ir -4.07 -2.78 -0.13; Ir 4.09 -2.78 -0.13; Ir -2.71 3.37 2.46; Ir 2.73 3.37 2.46; Ir -2.71 -3.44 -2.38; Ir 2.73 -3.44 -2.38; Ir -4.07 1.00 -2.99; Ir 4.09 1.00 -2.99; Ir -2.71 -1.66 4.13; Ir 2.73 -1.66 4.13; Ir 0.01 0.42 -5.28; Ir 0.01 2.95 -4.44; Ir -1.35 -5.36 -1.07; Ir 1.37 -5.36 -1.07; Ir -1.35 2.82 4.71; Ir 0.01 -5.50 1.31; Ir 4.09 3.90 0.29; Ir 1.37 2.82 4.71; Ir -5.43 -0.86 -1.46; Ir -4.07 -1.52 -3.76; Ir -5.43 -1.17 1.51; Ir 4.09 -1.52 -3.76; Ir 5.45 1.78 -0.88; Ir -1.35 0.21 5.64; Ir 1.37 0.21 5.64; Ir -4.07 -3.44 2.54; Ir 4.09 3.63 -2.26; Ir -2.71 0.42 -5.28; Ir 2.73 0.42 -5.28; Ir -2.71 2.94 -4.44; Ir 2.73 2.94 -4.44; Ir -2.71 -5.51 1.31; Ir 2.73 -5.51 1.31; Ir -1.35 -4.04 -4.69; Ir 1.37 -4.04 -4.69; Ir 0.01 -2.10 -6.01; Ir 0.01 -4.21 4.93; Ir 5.45 0.89 3.47; Ir 0.01 5.57 -3.41; Ir -1.35 5.41 3.63; Ir 1.37 5.41 3.63; Ir -4.07 -5.35 -1.07; Ir -4.07 2.82 4.71; Ir 4.09 2.82 4.71; Ir -5.43 -3.44 -2.38; Ir 5.45 3.36 2.45; Ir -1.35 -2.31 6.37; Ir 1.37 -2.31 6.37; Ir -2.71 -2.11 -6.01; Ir 2.73 -2.11 -6.02; Ir -4.07 0.21 5.64; Ir 4.09 0.21 5.64; Ir -5.43 -1.66 4.13; Ir -2.71 -4.21 4.93; Ir 2.73 -4.21 4.93; Ir -2.71 5.57 -3.41; Ir 2.73 5.57 -3.41; Ir -1.35 2.32 -6.72; Ir 1.37 2.32 -6.72; Ir 0.01 2.15 6.96; Ir -4.07 -4.04 -4.69; Ir 5.45 0.42 -5.28; Ir 0.01 4.75 5.95; Ir 5.45 2.94 -4.44; Ir -1.35 4.89 -5.69; Ir 1.37 4.89 -5.69; Ir -1.35 -0.23 -7.51; Ir 1.37 -0.23 -7.51; Ir 4.09 5.41 3.63; Ir -2.71 2.15 6.96; Ir 2.73 2.15 6.96; Ir 6.80 3.90 0.29; Ir -5.43 -5.52 1.31; Ir 0.01 -0.38 7.89; Ir -4.07 -2.31 6.37; Ir 4.09 -2.31 6.37; Ir -6.79 -3.44 2.54; Ir 6.80 3.63 -2.26; Ir -2.71 4.75 5.95; Ir 2.73 4.75 5.95; Ir -4.07 2.32 -6.72; Ir 4.09 2.32 -6.72; Ir -2.71 -0.38 7.89; Ir 2.73 -0.38 7.89; Ir -5.43 -2.11 -6.01; Ir 0.01 -4.72 -6.94; Ir -5.43 -4.21 4.93; Ir 5.45 5.57 -3.41; Ir 4.09 4.89 -5.69; Ir -4.07 -0.23 -7.51; Ir 4.09 -0.23 -7.51; Ir -6.79 -5.35 -1.07; Ir -1.35 -2.79 -8.18; Ir 1.37 -2.79 -8.18; Ir -1.35 -4.84 7.21; Ir 1.37 -4.84 7.21; Ir -2.71 -4.72 -6.94; Ir 2.73 -4.72 -6.94; Ir 0.01 4.24 -8.02; Ir 5.45 2.15 6.96; Ir 0.01 -2.90 8.65; Ir -6.79 -4.04 -4.69; Ir 0.01 1.55 -9.11; Ir -1.35 4.07 8.24; Ir 1.37 4.07 8.24; Ir 5.45 4.75 5.95; Ir 6.80 5.41 3.63; Ir -2.71 4.24 -8.02; Ir 2.73 4.24 -8.02; Ir -1.35 1.54 9.27; Ir 1.37 1.54 9.27; Ir -2.71 -2.90 8.65; Ir 2.73 -2.90 8.65; Ir -4.07 -2.79 -8.18; Ir 4.09 -2.79 -8.18; Ir -5.43 -0.38 7.89; Ir -4.07 -4.84 7.21; Ir -2.71 1.55 -9.11; Ir 2.73 1.55 -9.11; Ir -5.43 -4.72 -6.94; Ir 4.09 4.07 8.24; Ir 6.81 4.89 -5.69; Ir -1.35 -0.72 -10.12; Ir 1.37 -0.72 -10.12; Ir -4.07 1.54 9.27; Ir 4.09 1.54 9.27; Ir -1.35 -1.05 10.19; Ir 1.37 -1.05 10.19; Ir 5.45 4.24 -8.01; Ir -5.43 -2.90 8.65; Ir -1.35 -5.25 -9.19; Ir 1.37 -5.25 -9.19; Ir 5.45 1.55 -9.11; Ir 0.01 -3.02 -10.39; Ir 0.01 -5.53 9.38; Ir -4.07 -0.72 -10.12; Ir 4.09 -0.72 -10.12; Ir -4.07 -1.05 10.19; Ir -6.79 -4.84 7.21; Ir 4.09 -1.05 10.19; Ir -1.35 3.62 -10.33; Ir 1.37 3.62 -10.33; Ir 0.01 3.46 10.58; Ir -2.71 -3.02 -10.39; Ir 2.73 -3.02 -10.39; Ir -2.71 -5.53 9.38; Ir 2.73 -5.53 9.38; Ir -4.07 -5.25 -9.19; Ir 6.80 4.07 8.24; Ir -2.71 3.46 10.58; Ir -1.35 -3.68 10.77; Ir 2.73 3.46 10.58; Ir 1.37 -3.68 10.77; Ir 0.01 0.88 11.51; Ir 4.09 3.62 -10.33; Ir -2.71 0.88 11.51; Ir 2.73 0.88 11.51; Ir -4.07 -3.68 10.77; Ir -5.43 -3.02 -10.39; Ir -5.43 -5.53 9.38; Ir 5.45 3.46 10.58; Ir -6.79 -5.25 -9.19; Ir 0.01 5.74 -11.35; Ir 5.45 0.88 11.51; Ir 6.80 3.62 -10.33; Ir -2.71 5.74 -11.35; Ir 2.73 5.74 -11.35; Ir -6.79 -3.68 10.77; Ir 5.45 5.74 -11.35"}, "run_times": ["relaxations with the learned potential PET-MAD, which propose the guest's sites, 3 runs (108 to 200 atoms): 157 to 762 s each on 16 vCPUs (AMD EPYC).", "r²SCAN relaxation, 4 runs (108 to 109 atoms): 135 to 342 s each on 8 vCPUs (AMD EPYC).", "r²SCAN single point, with a search for lower electronic states, in the DFT code (108 atoms): 302 s on 16 vCPUs (AMD EPYC).", "r²SCAN single point, with a search for lower electronic states, in the DFT code, 2 runs (109 atoms): 42 to 46 s each on one H100.", "PBEsol stresses of the perfect crystal, for its lattice, in the DFT code (1 atoms): 5 s on 16 vCPUs (AMD EPYC).", "PBEsol single point, with a search for lower electronic states, in the DFT code, 6 runs (108 to 201 atoms): 21 to 59 s each on one H200.", "RPBE stresses of the perfect crystal, for its lattice, in the DFT code (1 atoms): 5 s on 16 vCPUs (AMD EPYC).", "RPBE single point, with a search for lower electronic states, in the DFT code (109 atoms): 26 s on one H100.", "RPBE single point, with a search for lower electronic states, in the DFT code, 5 runs (108 to 201 atoms): 22 to 68 s each on one H200.", "r²SCAN relaxation, 10 runs (200 to 201 atoms): 14 to 45 s each on one H200.", "r²SCAN relaxation, 8 runs (200 to 201 atoms): 472 to 995 s each on 16 vCPUs (AMD EPYC).", "r²SCAN single point, with a search for lower electronic states, in the DFT code, 10 runs (200 to 201 atoms): 70 to 132 s each on one H200."]}